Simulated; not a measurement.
{"formula": "K3Ag2O4", "space_group": "Cmcm", "property": "effective masses", "method": {"name": "r²SCAN without spin–orbit coupling or phonons, as the bare bands' conductivity masses, averaged over each edge's carriers at 300 K", "program": "The DFT code and BoltzTraP2 26.3.1"}, "notes": ["A carrier's mass is the harmonic mean over directions.", "The distance to the next band is the least at one k-point, among the states within 0.1 eV of the edge.", "The moments are held in their order, which a real crystal may have lost at 300 K. Another order, even of nearly the same energy, can halve or double a heavy mass.", "Values are capped at 50 mₑ. A heavier mass is only rough, and the interpolation's noise can make it far too light.", "The remaining notes are on the crystal's structure and ground state.", "r²SCAN can choose the wrong magnetic order, or give one to a crystal that really has none."], "caution": "Some of these results are doubtful; see the notes after them.", "structure": {"cell": {"a": 6.241, "b": 9.091, "c": 11.846}, "sites": [["K", "4c", 0, 0.3122, 0.25], ["K", "8f", 0, 0.3502, 0.5638], ["Ag", "4a", 0, 0, 0], ["Ag", "4c", 0, 0.9263, 0.25], ["O", "16h", 0.2183, 0.0781, 0.6088]], "relaxed_in": "r²SCAN", "starting_structure": "a guess, made by putting other elements into another crystal's structure, and relaxing or resizing it with learned potentials"}, "values": {"electron_mass_mₑ": 3.8, "electron_masses_by_direction_mₑ": {"along a": 2.4, "along c": 2.8, "along b": "over 50"}, "electron_density_of_states_mass_mₑ": 6.7, "effective_density_of_conduction_states_at_300_K_per_cm3": 4.3e+20, "distance_to_the_next_conduction_band_of_its_spin_eV": 0.0, "hole_mass_mₑ": 9.1, "hole_masses_by_direction_mₑ": {"along c": 3.1, "along a": "over 50", "along b": "over 50"}, "hole_density_of_states_mass_mₑ": 16, "effective_density_of_valence_states_at_300_K_per_cm3": 1.6e+21, "distance_to_the_next_valence_band_of_its_spin_eV": 0.0}, "ground_state": {"method": "r²SCAN", "program": "dft", "energy_above_hull_meV_per_atom": 0, "magnetic_order": "antiferromagnetic"}, "notes_on_the_results": {"notes": ["Electrons: 2.35 mₑ along a, 2.84 along c and over 180 along b, with a harmonic mean of 3.82. Their density-of-states mass, with all bands and valleys, is 6.67 mₑ. At the edge's own wavevector, the next band of its spin lies 0.06 eV higher. Among the states within 0.1 eV of the edge, that vertical distance falls to zero.", "Holes: 3.14 mₑ along c, 110 along a and 440 along b, with a harmonic mean of 9.10. Their density-of-states mass, with all bands and valleys, is 15.8 mₑ. Two bands of one spin meet at the edge, to within 5 meV.", "The gap of these bands, 0.83 eV, is well under HSE06's, 2.03, so their edges may be other states than the real ones, or have other shapes.", "The magnetic cell is twice as large as the crystal's primitive cell. That folds the bands, so the next band can be the same one, brought from another wavevector.", "The remaining notes are on the crystal's structure and ground state.", "Without a U, the gap in r²SCAN of a compound with moments on an open d shell can be several times too narrow."], "on_the_method": {"known_error": "We have no test on magnets or on bands as narrow as its electrons' and holes', whose masses depend strongly on the functional, and whose real carriers often hop as small polarons."}}, "run_times": {"this_property": ["r²SCAN single point with band energies, 6 runs (36 atoms, 72 k-points, spin-polarised): from 64 s (bands at 1 k-point) to 6.4 min (bands at 320 k-points) on 16 vCPUs (Intel Xeon), summing to 22 min.", "BoltzTraP2, band interpolation and Boltzmann transport (36 atoms, 16 bands, 454 irreducible k-points): 5 s on 4 vCPUs (AMD EPYC).", "Together these used 5.9 vCPU-hours."]}}